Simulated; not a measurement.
{"material": "amorphous Si₉₃Mg₇ oxide", "family": "silicate, aluminate and oxynitride glasses", "design": {"Al": 0, "Mg": 7, "Sr": 0, "La": 0, "Y": 0, "Sc": 0, "Ta": 0, "Ti": 0, "nitrogen": 0}, "nominal_atomic_percent": {"Si": 31.74, "Mg": 2.39, "O": 65.87}, "method": "One small cell of this glass, which a learned potential quenched from the melt. r²SCAN in the DFT code relaxed the atoms without spin, in a cell whose volume the potential had set, and HSE06 was run on the result. A gap lies between a cell's highest filled and lowest empty levels at Γ, so tail and defect states count. The formation energy is from the elements' crystals and O₂ and N₂ molecules, with no correction. The quench is many orders of magnitude faster than any real melt's, and the glass has no hydrogen or pores, so a deposited film may be denser or lighter. This composition may crystallise or unmix when it is really melted.", "check_against_measurements": "None of these values has been checked against measurements.", "atoms_in_the_cell": {"Mg": 2, "O": 52, "Si": 25}, "shows_crystalline_order": false, "formation_energy_ev_per_atom": -2.919, "r2scan_gap_ev": 5.196, "hse06_gap_ev": 6.291, "relaxation": {"converged": true, "steps": 9, "energy_change_ev": -0.069, "largest_force_left_ev_per_angstrom": 0.053}, "structure_from_the_learned_potential": {"cubic_cell_side_angstrom": 10.595, "positions_angstrom": {"Mg": [[3.487, 1.459, 6.705], [6.853, 0.152, 4.47]], "O": [[9.696, 9.928, 1.687], [4.395, 2.688, 5.37], [5.277, 9.65, 4.19], [7.48, 0.745, 1.444], [3.799, 9.462, 8.88], [1.877, 2.833, 9.77], [10.01, 2.366, 9.498], [8.46, 4.594, 8.638], [1.344, 0.251, 9.152], [4.605, 10.504, 6.59], [1.991, 6.787, 5.712], [10.389, 4.776, 2.634], [6.879, 1.916, 5.213], [8.158, 7.313, 8.76], [2.131, 1.827, 5.196], [4.745, 8.178, 6.573], [4.175, 4.803, 1.94], [1.707, 8.761, 7.557], [8.418, 9.88, 4.985], [10.516, 0.584, 6.019], [4.18, 2.676, 0.359], [6.036, 2.851, 2.127], [1.804, 8.343, 10.104], [8.807, 4.657, 4.634], [3.473, 2.548, 2.915], [7.434, 8.765, 1.993], [9.961, 4.782, 0.1], [2.722, 9.23, 5.17], [6.433, 9.335, 8.338], [8.261, 9.579, 10.136], [4.016, 6.499, 3.998], [6.038, 5.812, 8.45], [1.602, 9.306, 1.868], [4.111, 5.456, 6.542], [3.908, 4.354, 8.915], [3.144, 7.191, 1.559], [0.77, 1.159, 0.919], [0.685, 0.503, 3.458], [7.744, 6.057, 6.496], [8.611, 2.8, 2.653], [10.523, 2.796, 4.429], [0.502, 6.906, 1.272], [7.416, 6.815, 3.968], [6.248, 4.55, 4.824], [9.03, 9.538, 7.576], [2.557, 4.432, 4.664], [5.876, 3.575, 7.195], [0.083, 8.628, 5.604], [8.471, 6.373, 1.608], [7.845, 3.102, 0.16], [3.858, 1.76, 8.465], [5.764, 6.815, 1.966]], "Si": [[7.485, 2.378, 1.568], [0.567, 1.377, 4.784], [4.956, 4.808, 7.773], [8.199, 9.897, 1.128], [7.283, 7.197, 2.389], [9.975, 5.751, 1.397], [7.534, 5.558, 4.981], [3.209, 5.824, 5.249], [7.635, 5.91, 8.109], [7.992, 8.933, 8.667], [4.341, 9.292, 5.384], [2.149, 9.413, 8.953], [4.27, 6.357, 2.379], [4.95, 9.329, 7.751], [5.99, 3.132, 5.622], [9.579, 9.787, 6.032], [0.553, 10.531, 1.972], [9.088, 3.695, 9.862], [3.486, 2.879, 9.504], [3.094, 2.941, 4.418], [1.77, 7.901, 1.069], [1.608, 8.336, 6.001], [0.829, 1.624, 9.95], [9.563, 3.743, 3.568], [4.487, 3.241, 1.811]]}}, "structure_relaxed_by_dft": {"cubic_cell_side_angstrom": 10.595, "positions_angstrom": {"Mg": [[3.546, 1.479, 6.661], [6.831, 0.102, 4.565]], "O": [[9.694, 9.909, 1.654], [4.396, 2.713, 5.312], [5.282, 9.591, 4.192], [7.495, 0.752, 1.443], [3.823, 9.501, 8.909], [1.875, 2.857, 9.815], [10.011, 2.37, 9.531], [8.44, 4.572, 8.638], [1.367, 0.269, 9.191], [4.623, 10.498, 6.565], [2.004, 6.787, 5.752], [10.418, 4.766, 2.622], [6.865, 1.905, 5.192], [8.145, 7.295, 8.762], [2.142, 1.832, 5.155], [4.685, 8.173, 6.596], [4.197, 4.813, 1.934], [1.742, 8.809, 7.562], [8.429, 9.87, 5.025], [10.546, 0.576, 6.032], [4.211, 2.686, 0.318], [6.026, 2.84, 2.123], [1.837, 8.347, 10.113], [8.828, 4.684, 4.62], [3.453, 2.56, 2.866], [7.427, 8.78, 2.024], [9.921, 4.796, 0.106], [2.711, 9.223, 5.15], [6.444, 9.317, 8.263], [8.195, 9.551, 10.144], [4.007, 6.511, 4.0], [6.032, 5.798, 8.435], [1.597, 9.292, 1.882], [4.122, 5.425, 6.509], [3.9, 4.35, 8.889], [3.142, 7.189, 1.578], [0.776, 1.159, 0.941], [0.646, 0.469, 3.467], [7.756, 6.047, 6.502], [8.591, 2.835, 2.65], [10.514, 2.785, 4.419], [0.503, 6.907, 1.255], [7.407, 6.856, 4.007], [6.277, 4.554, 4.804], [9.052, 9.524, 7.605], [2.549, 4.448, 4.627], [5.862, 3.557, 7.168], [0.085, 8.61, 5.633], [8.483, 6.382, 1.668], [7.826, 3.102, 0.157], [3.794, 1.764, 8.443], [5.778, 6.822, 1.988]], "Si": [[7.481, 2.381, 1.567], [0.569, 1.368, 4.779], [4.956, 4.793, 7.754], [8.182, 9.896, 1.129], [7.289, 7.216, 2.426], [9.975, 5.753, 1.408], [7.545, 5.572, 4.98], [3.202, 5.825, 5.246], [7.628, 5.896, 8.108], [7.983, 8.918, 8.663], [4.328, 9.27, 5.381], [2.175, 9.439, 8.977], [4.28, 6.362, 2.385], [4.934, 9.337, 7.749], [6.0, 3.14, 5.59], [9.595, 9.78, 6.059], [0.545, 10.514, 1.965], [9.071, 3.693, 9.871], [3.47, 2.888, 9.483], [3.093, 2.961, 4.374], [1.776, 7.899, 1.073], [1.621, 8.342, 6.02], [0.836, 1.638, 9.98], [9.567, 3.754, 3.557], [4.49, 3.241, 1.78]]}}, "run_times": ["a learned potential's quench at 7 K/ps in LAMMPS, 4 melts to a run, 4 runs (399 to 401 atoms): 3,628 to 5,096 s each on 4 vCPUs (AMD EPYC).", "a learned potential's quench of 6 small cells in LAMMPS (79 atoms): 237 s on 4 vCPUs (AMD EPYC).", "r²SCAN relaxation, 6 runs (79 atoms): 30 to 71 s each on 16 vCPUs (AMD EPYC, Intel Xeon).", "r²SCAN single point, 6 runs (79 atoms): 7 to 15 s each on 16 vCPUs (Intel Xeon).", "HSE06 single point, 6 runs (79 atoms): 19 to 40 s each on 16 vCPUs (Intel Xeon)."]}